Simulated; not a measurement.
{"material": "P4/mbm Nb₃B₂(100) on F-43m AlSb(110)", "family": "metals on semiconductors and insulators", "design": {"substrate": "AlSb", "film": "Nb3B2", "fit": 1}, "method": "One abrupt interface between two stoichiometric slabs in vacuum, at 0 K, with the film strained to the substrate. Indices are on the axes of each space group's standard setting. Each crystal was relaxed beforehand in r²SCAN+rVV10 in VASP. The learned potential PET-MAD ranked its faces and endings, and with D3 chose the arrangement, and but for magnetic metals and some other magnets set the film's thinning and inner displacements and each slab's far face, which DFT holds as they are. r²SCAN+rVV10 in our DFT code (PAW, 480 eV, dipole correction) relaxed up to 6 Å on each side of the interface, and the same atoms of each slab alone, for up to three pairs of endings. The values are those of the pair with the highest work of separation less the cost of its two cuts, which is the potential's less what the bare slabs gain in DFT. Band edges are those of the unstrained bulk crystals in HSE06, plus any spin–orbit shift from r²SCAN in VASP, lined up by the atoms' potentials in each slab's middle, and followed to the interface along any field there.", "check_against_measurements": {"summary": "The barriers were compared with published measurements on 249 pairs, whatever face was measured and with a pair's two barriers related by its measured gap, and were 0.45 eV off for electrons and 0.53 for holes (root mean square), with the largest misses on wide gaps. Their differences between two substrates under one metal beat predicting none, though for electrons only narrowly without the gaps of over 5 eV, but those between two metals on one substrate didn't: they were 0.44 eV off against 0.38, though 70% of those measured at 0.2 eV or more had the right sign. The works were compared with those of 62 pairs, mostly from liquid drops on ceramics or glass and then raised by 28% (the median by which the solid metals' calculated surface energies exceed their liquids' measured surface tensions), and were 0.76 J/m² too high on average, most of all on nitrides, SiC and diamond, and their differences were worse than predicting none (1.04 against 0.54 J/m²). The dipole is unchecked. Where two metals' barriers were calculated to differ by 0.65 eV or more, the measured difference was typically a third of that, so a ranking of metals is the calculation's, and may not hold in real contacts. The 25 electron barriers that were calculated at 0.6 eV or less, with 1.5 eV or more for holes, were 0.5 eV too low on average. About a fifth of the library was added after this comparison: most of its magnets, ordered alloys and semimetals, every crystal of over 24 atoms, and those with Pr, Nd or a noble gas. Eleven electron barriers with those metals, seven of them Cr's, were then 0.77 eV off, or 0.43 without Cr on BN, which was 2.2 eV too low. Three more were stopped unfinished.", "properties": {"electron barrier": {"bar": "missed, with an error in a change of substrate of 0.63 eV, against a bar of 0.40 and 1.31 for predicting no change", "least_change_taken_as_resolved": "0.65 eV"}, "hole barrier": {"bar": "missed, with an error in a change of substrate of 0.80 eV, against a bar of 0.40 and 1.71 for predicting no change", "least_change_taken_as_resolved": "0.8 eV"}}, "failed": {"a barrier's change between two metals on one substrate": "an error of 0.44 eV, against a bar of 0.40 and 0.38 for predicting no change", "work of separation": "an error in a change of 1.04 J/m², against a bar of 0.45 and 0.54 for predicting no change"}}, "known_limit": "Against measurements of liquid metals on crystals with a gap, this method's works of separation did worse than predicting no change. They are those of ideal, clean faces, and can be many times the measured ones, above all on diamond, SiC and nitrides. Our DFT code often warns that a k-mesh, which is shifted off Γ, lacks the crystal's symmetry. For 107 bulk crystals with that warning, the HSE06 gaps were within 0.1 eV of VASP's. Its effect on the slabs is untested.", "warnings": ["Nothing tests how far the two crystals would react in time, or whether this interface could be grown. Other faces, endings or oxygen contents can give very different values."], "substrate": {"formula": "AlSb", "space_group": "F-43m", "lattice_lengths_A": [6.165, 6.165, 6.165], "face": "(110)", "cells_in_the_ending": 1, "outer_planes_before_relaxing": "AlSb, AlSb at 2.2 Å", "on_the_relaxed_bare_face": "each element's outermost atom lies at a depth of 0.0 Å for Sb and 0.8 Å for Al", "hse06_gap_eV": 1.55, "r2scan_rvv10_gap_without_spin_orbit_coupling_eV": 1.45, "spin_orbit_coupling_included": true, "bare_ionisation_energy_eV": 5.07, "bare_electron_affinity_eV": 3.51}, "film": {"formula": "Nb3B2", "space_group": "P4/mbm", "lattice_lengths_A": [6.195, 6.195, 3.289], "face": "(100)", "cells_in_the_ending": 1, "outer_planes_before_relaxing": "Nb, B at 0.5 Å, Nb at 1.1 Å, B at 1.8 Å", "on_the_relaxed_bare_face": "each element's outermost atom lies at a depth of 0.0 Å for Nb and 0.5 Å for B", "note": "The lattice lengths are the unstrained crystal's, and the bare levels the strained film's.", "bare_work_function_eV": 3.96}, "fit": "4 cells of Nb₃B₂(100) on 3 of AlSb(110), with [010] along [001], in 80.6 Å² and 146 atoms; the film is strained by −0.5% and −0.6% in the plane and +0.4% along its normal", "values": {"electron_barrier_eV": 0.83, "hole_barrier_eV": 0.73, "work_of_separation_J_per_m2": 2.74, "shortest_distance_across_A": 2.1, "interface_dipole_eV": -0.38}, "standard_errors": {}, "definitions": {"electron_barrier_eV": "The substrate's conduction edge less the Fermi level.", "hole_barrier_eV": "The Fermi level less the substrate's valence edge.", "work_of_separation_J_per_m2": "The energy to part the interface into two relaxed slabs, with the film still strained.", "shortest_distance_across_A": "The shortest distance between an atom of the substrate and one of the film.", "interface_dipole_eV": "How far joining raises the film's levels against the substrate's, from where a common vacuum level puts them."}, "search": ["the learned potential PET-MAD, with D3's dispersion, relaxed 48 placings of 3 pairs of endings, and has a work of separation of 2.84 J/m² for this one", "AlSb ends, before relaxing and in one cell of its face, in AlSb, AlSb at 2.2 Å", "Nb₃B₂ ends, before relaxing and in one cell of its face, in Nb, B at 0.5 Å, Nb at 1.1 Å, B at 1.8 Å"], "other_endings": ["in the same DFT with Nb₃B₂ ending in Nb, B at 0.7 Å, Nb at 1.1 Å, Nb at 2.0 Å, which ranks 0.27 J/m² behind: electron barrier 0.78 eV, hole barrier 0.78 eV, dipole −0.84 eV and work of separation 2.81 J/m², with a bare work function of 3.45 eV for Nb₃B₂ and B–Al nearest across (its joined cell's furthest atom, of Sb, moved 1.08 Å)", "in the same DFT with Nb₃B₂ ending in B, Nb at 0.5 Å, Nb at 1.3 Å, B at 1.8 Å, which ranks 0.83 J/m² behind: electron barrier 1.13 eV, hole barrier 0.43 eV, dipole −0.12 eV and work of separation 2.24 J/m², with a bare work function of 4.52 eV for Nb₃B₂ and B–Al nearest across (its joined cell's furthest atom, of Al, moved 0.52 Å)"], "bonding": "shortest distance across 2.10 Å (B–Al, the film's atom first); contacts within 1.17 times their covalent radii and 0.7 Å of both atoms' shortest: B–Al 6.2 per nm² at 2.10–2.35 Å, Nb–Al 7.4 per nm² at 2.74–2.86 Å, Nb–Sb 11.2 per nm² at 2.81–3.20 Å", "structure": {"cell_A": [[0.0, 6.165, 0.0], [-13.078, 0.0, 0.0], [0.0, 0.0, 48.0]], "symbols": "Al Sb Al Sb Al Sb Al Sb Al Sb Al Sb Al Sb Al Sb Al Sb Al Sb Al Sb Al Sb Al Sb Al Sb Al Sb Al Sb Al Sb Al Sb Al Sb Al Sb Al Sb Al Sb Al Sb Al Sb Al Sb Al Sb Al Sb Al Sb Al Sb Al Sb Al Sb Al Sb Al Sb Nb B Nb B Nb Nb B Nb B Nb Nb B Nb B Nb Nb B Nb B Nb Nb B Nb B Nb Nb B Nb B Nb Nb B Nb B Nb Nb B Nb B Nb Nb B Nb B Nb Nb B Nb B Nb Nb B Nb B Nb Nb B Nb B Nb Nb B Nb B Nb Nb B Nb B Nb Nb B Nb B Nb Nb B Nb B Nb", "substrate_atoms": 66, "positions_from_the_learned_potential_A": [[-8.73, 0.49, 7.52], [-6.54, 1.73, 6.71], [-6.54, 3.06, 9.04], [-8.72, 4.61, 9.17], [-8.72, 0.02, 11.33], [-6.54, 1.57, 11.29], [-6.54, 3.08, 13.49], [-8.72, 4.62, 13.49], [-8.72, 0.0, 15.67], [-6.54, 1.54, 15.67], [-6.54, 3.08, 17.85], [-8.72, 4.62, 17.85], [-8.72, 0.0, 20.03], [-6.54, 1.54, 20.03], [-6.54, 3.08, 22.21], [-8.72, 4.62, 22.21], [-8.72, 0.07, 24.32], [-6.49, 1.54, 24.38], [-6.49, 3.05, 26.56], [-8.72, 4.46, 26.3], [-8.74, 5.66, 28.6], [-6.59, 1.15, 28.44], [-4.37, 0.49, 7.52], [-2.18, 1.73, 6.71], [-2.18, 3.06, 9.04], [-4.36, 4.61, 9.17], [-4.36, 0.02, 11.33], [-2.18, 1.57, 11.29], [-2.18, 3.08, 13.49], [-4.36, 4.62, 13.49], [-4.36, 0.0, 15.67], [-2.18, 1.54, 15.67], [-2.18, 3.08, 17.85], [-4.36, 4.62, 17.85], [-4.36, 0.0, 20.03], [-2.18, 1.54, 20.03], [-2.18, 3.08, 22.21], [-4.36, 4.62, 22.21], [-4.36, 6.12, 24.44], [-2.18, 1.49, 24.3], [-2.19, 3.31, 26.2], [-4.37, 4.69, 26.78], [-3.95, 5.97, 29.31], [-2.19, 1.6, 28.16], [-0.01, 0.49, 7.52], [-10.9, 1.73, 6.71], [-10.9, 3.06, 9.04], [-13.08, 4.61, 9.17], [-0.0, 0.02, 11.33], [-10.9, 1.57, 11.29], [-10.9, 3.08, 13.49], [-13.08, 4.62, 13.49], [0.0, 0.0, 15.67], [-10.9, 1.54, 15.67], [-10.9, 3.08, 17.85], [0.0, 4.62, 17.85], [-13.08, 0.0, 20.03], [-10.9, 1.54, 20.03], [-10.9, 3.08, 22.21], [-13.08, 4.62, 22.21], [-13.07, 6.13, 24.43], [-10.94, 1.54, 24.38], [-10.96, 3.06, 26.56], [-0.0, 4.7, 26.78], [-0.44, 5.97, 29.31], [-10.88, 1.15, 28.44], [-7.1, 0.34, 41.29], [-5.46, 1.84, 40.79], [-5.46, 4.35, 40.47], [-5.46, 0.54, 39.61], [-7.1, 2.37, 39.19], [-7.1, 5.45, 38.34], [-5.46, 3.71, 37.9], [-5.46, 1.27, 37.23], [-5.46, 5.01, 36.59], [-7.1, 3.26, 36.13], [-7.1, 0.17, 35.25], [-5.47, 1.93, 34.79], [-5.46, 4.35, 34.15], [-5.46, 0.63, 33.49], [-7.1, 2.39, 33.02], [-7.08, 5.48, 32.19], [-5.44, 3.64, 31.75], [-5.47, 1.27, 30.99], [-5.43, 4.95, 30.59], [-7.07, 3.46, 30.05], [-10.37, 0.34, 41.29], [-8.73, 1.84, 40.79], [-8.73, 4.35, 40.47], [-8.73, 0.54, 39.61], [-10.37, 2.37, 39.19], [-10.37, 5.45, 38.34], [-8.73, 3.71, 37.9], [-8.73, 1.27, 37.23], [-8.73, 5.01, 36.59], [-10.37, 3.26, 36.13], [-10.37, 0.17, 35.25], [-8.73, 1.93, 34.78], [-8.73, 4.36, 34.15], [-8.73, 0.64, 33.47], [-10.37, 2.39, 33.02], [-10.38, 5.48, 32.19], [-8.73, 3.67, 31.72], [-8.73, 1.3, 30.75], [-8.73, 5.0, 30.6], [-10.39, 3.47, 30.05], [-0.56, 0.34, 41.29], [-12.0, 1.84, 40.79], [-12.0, 4.35, 40.47], [-12.0, 0.54, 39.61], [-0.56, 2.37, 39.19], [-0.56, 5.45, 38.34], [-12.0, 3.71, 37.9], [-12.0, 1.27, 37.23], [-12.0, 5.01, 36.59], [-0.56, 3.26, 36.13], [-0.56, 0.17, 35.25], [-12.0, 1.93, 34.79], [-12.01, 4.35, 34.15], [-12.01, 0.64, 33.49], [-0.56, 2.36, 33.04], [-0.58, 5.44, 32.2], [-12.02, 3.65, 31.75], [-11.99, 1.27, 31.0], [-12.03, 4.95, 30.59], [-0.55, 3.29, 29.99], [-3.83, 0.34, 41.29], [-2.19, 1.84, 40.79], [-2.19, 4.35, 40.47], [-2.19, 0.54, 39.61], [-3.83, 2.37, 39.19], [-3.83, 5.45, 38.34], [-2.19, 3.71, 37.9], [-2.19, 1.27, 37.23], [-2.19, 5.01, 36.59], [-3.83, 3.26, 36.13], [-3.83, 0.17, 35.25], [-2.19, 1.92, 34.8], [-2.19, 4.35, 34.16], [-2.19, 0.63, 33.49], [-3.82, 2.36, 33.04], [-3.81, 5.44, 32.2], [-2.19, 3.64, 31.69], [-2.19, 1.23, 31.0], [-2.19, 4.92, 30.45], [-3.84, 3.29, 29.99]], "relaxed_positions_A": [[-8.73, 0.49, 7.52], [-6.54, 1.73, 6.71], [-6.54, 3.06, 9.04], [-8.72, 4.61, 9.17], [-8.72, 0.02, 11.33], [-6.54, 1.57, 11.29], [-6.54, 3.08, 13.49], [-8.72, 4.62, 13.49], [-8.72, 0.0, 15.67], [-6.54, 1.54, 15.67], [-6.54, 3.08, 17.85], [-8.72, 4.62, 17.85], [-8.72, 0.0, 20.03], [-6.54, 1.54, 20.03], [-6.54, 3.08, 22.21], [-8.72, 4.62, 22.21], [-8.72, 0.04, 24.36], [-6.51, 1.54, 24.36], [-6.47, 3.05, 26.55], [-8.72, 4.44, 26.36], [-8.73, 5.68, 28.65], [-6.59, 1.19, 28.46], [-4.37, 0.49, 7.52], [-2.18, 1.73, 6.71], [-2.18, 3.06, 9.04], [-4.36, 4.61, 9.17], [-4.36, 0.02, 11.33], [-2.18, 1.57, 11.29], [-2.18, 3.08, 13.49], [-4.36, 4.62, 13.49], [-4.36, 0.0, 15.67], [-2.18, 1.54, 15.67], [-2.18, 3.08, 17.85], [-4.36, 4.62, 17.85], [-4.36, 0.0, 20.03], [-2.18, 1.54, 20.03], [-2.18, 3.08, 22.21], [-4.36, 4.62, 22.21], [-4.37, 6.14, 24.45], [-2.18, 1.49, 24.29], [-2.18, 3.29, 26.22], [-4.36, 4.7, 26.76], [-3.94, 5.94, 29.31], [-2.19, 1.61, 28.19], [-0.01, 0.49, 7.52], [-10.9, 1.73, 6.71], [-10.9, 3.06, 9.04], [-13.08, 4.61, 9.17], [-0.0, 0.02, 11.33], [-10.9, 1.57, 11.29], [-10.9, 3.08, 13.49], [-13.08, 4.62, 13.49], [0.0, 0.0, 15.67], [-10.9, 1.54, 15.67], [-10.9, 3.08, 17.85], [0.0, 4.62, 17.85], [-13.08, 0.0, 20.03], [-10.9, 1.54, 20.03], [-10.9, 3.08, 22.21], [-13.08, 4.62, 22.21], [-13.07, 6.14, 24.45], [-10.94, 1.54, 24.36], [-10.98, 3.05, 26.55], [-0.02, 4.7, 26.76], [-0.44, 5.94, 29.31], [-10.87, 1.19, 28.46], [-7.1, 0.34, 41.34], [-5.46, 1.84, 40.84], [-5.46, 4.35, 40.53], [-5.46, 0.54, 39.66], [-7.1, 2.36, 39.24], [-7.09, 5.45, 38.39], [-5.46, 3.71, 37.95], [-5.46, 1.27, 37.28], [-5.46, 5.01, 36.64], [-7.1, 3.25, 36.19], [-7.1, 0.17, 35.3], [-5.46, 1.92, 34.83], [-5.46, 4.35, 34.21], [-5.45, 0.62, 33.53], [-7.09, 2.36, 33.05], [-7.08, 5.48, 32.24], [-5.44, 3.64, 31.81], [-5.47, 1.24, 31.04], [-5.43, 4.91, 30.6], [-7.07, 3.45, 30.12], [-10.37, 0.34, 41.34], [-8.73, 1.84, 40.84], [-8.73, 4.35, 40.53], [-8.73, 0.54, 39.66], [-10.36, 2.36, 39.24], [-10.36, 5.45, 38.39], [-8.73, 3.71, 37.95], [-8.73, 1.27, 37.28], [-8.73, 5.01, 36.64], [-10.37, 3.25, 36.19], [-10.37, 0.17, 35.3], [-8.73, 1.93, 34.81], [-8.73, 4.36, 34.19], [-8.73, 0.64, 33.51], [-10.37, 2.36, 33.05], [-10.38, 5.48, 32.24], [-8.73, 3.65, 31.78], [-8.73, 1.28, 30.83], [-8.73, 4.96, 30.63], [-10.39, 3.45, 30.12], [-0.56, 0.34, 41.34], [-12.0, 1.84, 40.84], [-12.0, 4.35, 40.53], [-12.0, 0.54, 39.66], [-0.56, 2.36, 39.24], [-0.56, 5.45, 38.39], [-12.0, 3.71, 37.95], [-12.0, 1.27, 37.28], [-12.0, 5.01, 36.64], [-0.56, 3.25, 36.19], [-0.56, 0.17, 35.3], [-12.0, 1.92, 34.83], [-12.0, 4.35, 34.21], [-12.01, 0.62, 33.53], [-0.56, 2.34, 33.07], [-0.58, 5.44, 32.21], [-12.02, 3.64, 31.81], [-11.99, 1.24, 31.04], [-12.03, 4.91, 30.6], [-0.55, 3.25, 30.04], [-3.83, 0.34, 41.34], [-2.19, 1.84, 40.84], [-2.19, 4.35, 40.53], [-2.19, 0.54, 39.66], [-3.83, 2.36, 39.24], [-3.82, 5.45, 38.39], [-2.19, 3.71, 37.95], [-2.19, 1.27, 37.28], [-2.19, 5.01, 36.64], [-3.83, 3.25, 36.19], [-3.83, 0.17, 35.3], [-2.19, 1.92, 34.84], [-2.19, 4.34, 34.2], [-2.19, 0.61, 33.53], [-3.82, 2.34, 33.07], [-3.8, 5.44, 32.21], [-2.19, 3.63, 31.74], [-2.19, 1.21, 31.05], [-2.19, 4.89, 30.46], [-3.83, 3.25, 30.04]], "largest_force_eV_per_A": 0.018}, "run_times": ["structure search with the learned potential PET-MAD and D3 (146 atoms): 386 s on 16 vCPUs (AMD EPYC).", "r²SCAN+rVV10 potentials and edges of a bulk crystal in our DFT code (2 atoms): 8 s on 16 vCPUs (AMD EPYC).", "HSE06 band edges of a bulk crystal in our DFT code (2 atoms): 15 s on 16 vCPUs (AMD EPYC).", "r²SCAN+rVV10 relaxation of a slab in our DFT code, 7 runs (66 to 146 atoms): 33 to 1,885 s each on 16 vCPUs (AMD EPYC, Intel Xeon).", "r²SCAN+rVV10 single point of a slab in our DFT code, 3 runs (146 atoms): 250 to 522 s each on 60 vCPUs (Intel Xeon).", "r²SCAN+rVV10 single point of a slab in our DFT code, 4 runs (66 to 80 atoms): 56 to 92 s each on 16 vCPUs (AMD EPYC)."]}